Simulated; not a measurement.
{"material": "P6₃/mmc WSe₂(0001) on F-43m GaP(100)", "family": "junctions of semiconductors and insulators", "design": {"substrate": "GaP", "film": "WSe2", "fit": 1}, "method": "One abrupt interface between two stoichiometric slabs in vacuum, at 0 K, with the film strained to the substrate. Indices are on the axes of each space group's standard setting. Each crystal was relaxed beforehand in r²SCAN+rVV10 in VASP. The learned potential PET-MAD ranked its faces and endings, and with D3 chose the arrangement, and but for magnetic metals and some other magnets set the film's thinning and inner displacements and each slab's far face, which DFT holds as they are. r²SCAN+rVV10 in our DFT code (PAW, 480 eV, dipole correction) relaxed up to 6 Å on each side of the interface, and the same atoms of each slab alone, for up to three pairs of endings. The values are those of the pair with the highest work of separation less the cost of its two cuts, which is the potential's less what the bare slabs gain in DFT. Band edges are those of the unstrained bulk crystals in HSE06, plus any spin–orbit shift from r²SCAN in VASP, lined up by the atoms' potentials in each slab's middle, and followed to the interface along any field there.", "check_against_measurements": {"summary": "The valence offsets were compared with published measurements on 103 pairs, whatever face was measured, and the conduction offsets on 40, many of them derived from measured gaps. They were 0.91 and 0.93 eV off (root mean square). Half of the valence offsets were within 0.38 eV, but 19 missed by over 1 eV, and the worst by 3.9 eV. Sorted afterwards, those with a face that is said to be made neutral by a partly filled plane, or with a warning of a field, did no better than predicting no change, and those with a gap of over 6 eV were about 1.2 eV off. The work and the dipole are unchecked. About a fifth of the library was added after this comparison: most of its magnets, ordered alloys and semimetals, every crystal of over 24 atoms, and those with Pr, Nd or a noble gas.", "properties": {"valence offset": {"bar": "missed, with a mean error in a change of 0.92 eV, against a bar of 0.35 and 1.76 for predicting no change", "least_change_taken_as_resolved": "0.95 eV"}, "conduction offset": {"bar": "missed, with a mean error in a change of 0.70 eV, against a bar of 0.35 and 1.42 for predicting no change", "least_change_taken_as_resolved": "0.95 eV"}}}, "known_limit": "Our DFT code often warns that a k-mesh, which is shifted off Γ, lacks the crystal's symmetry. For 107 bulk crystals with that warning, the HSE06 gaps were within 0.1 eV of VASP's. Its effect on the slabs is untested.", "warnings": ["Nothing tests how far the two crystals would react in time, or whether this interface could be grown. Other faces, endings or oxygen contents can give very different values."], "caution": "Some of these results are doubtful; see the notes after them.", "substrate": {"formula": "GaP", "space_group": "F-43m", "lattice_lengths_A": [5.434, 5.434, 5.434], "face": "(100)", "cells_in_the_ending": 2, "outer_planes_before_relaxing": "Ga, P₂ at 1.4 Å, Ga₂ at 2.7 Å", "on_the_relaxed_bare_face": "each element's outermost atom lies at a depth of 0.0 Å for Ga and 0.2 Å for P", "hse06_gap_eV": 2.21, "r2scan_rvv10_gap_without_spin_orbit_coupling_eV": 1.79, "spin_orbit_coupling_included": true, "bare_ionisation_energy_eV": 5.3, "bare_electron_affinity_eV": 3.08}, "film": {"formula": "WSe2", "space_group": "P6_3/mmc", "lattice_lengths_A": [3.299, 3.299, 13.083], "face": "(0001)", "cells_in_the_ending": 1, "outer_planes_before_relaxing": "Se, W at 1.7 Å", "on_the_relaxed_bare_face": "each element's outermost atom lies at a depth of 0.0 Å for Se and 1.7 Å for W", "note": "The lattice lengths are the unstrained crystal's, and the bare levels the strained film's.", "hse06_gap_eV": 1.42, "r2scan_rvv10_gap_without_spin_orbit_coupling_eV": 1.12, "spin_orbit_coupling_included": true, "bare_ionisation_energy_eV": 4.96, "bare_electron_affinity_eV": 3.54}, "fit": "10 cells of WSe₂(0001) on 6 of GaP(100), with [1-100] along [001], in 88.6 Å² and 204 atoms; the film is strained by −1.2% and −4.9% in the plane and +2.0% along its normal", "values": {"valence_offset_eV": -0.02, "conduction_offset_eV": -0.82, "work_of_separation_J_per_m2": 0.33, "shortest_distance_across_A": 3.02, "interface_dipole_eV": -0.36, "alignment": "between types I and II, as the two valence edges are nearly level"}, "standard_errors": {}, "definitions": {"valence_offset_eV": "The film's valence edge less the substrate's.", "conduction_offset_eV": "The film's conduction edge less the substrate's.", "work_of_separation_J_per_m2": "The energy to part the interface into two relaxed slabs, with the film still strained.", "shortest_distance_across_A": "The shortest distance between an atom of the substrate and one of the film.", "interface_dipole_eV": "How far joining raises the film's levels against the substrate's, from where a common vacuum level puts them."}, "search": ["the learned potential PET-MAD, with D3's dispersion, relaxed 32 placings of 2 pairs of endings, and has a work of separation of 0.40 J/m² for this one", "GaP(100) is made neutral by a partly filled outer plane, and ends, before relaxing and in 2 cells of its face, in Ga, P₂ at 1.4 Å, Ga₂ at 2.7 Å", "WSe₂ ends, before relaxing and in one cell of its face, in Se, W at 1.7 Å"], "other_endings": ["in the same DFT with GaP ending in P, Ga₂ at 1.4 Å, P₂ at 2.7 Å, which ranks 0.42 J/m² behind: valence offset +1.48 eV, conduction offset +0.68 eV, dipole −0.27 eV and work of separation 0.27 J/m², with a bare ionisation energy of 6.71 eV for GaP and Se–P nearest across (its joined cell's furthest atom, of Ga, moved 0.50 Å; less sure, for states deep in a bare slab's gap and a rearranged bare slab)"], "bonding": "shortest distance across 3.02 Å (Se–Ga, the film's atom first); contacts within 1.17 times their covalent radii and 0.7 Å of both atoms' shortest: none", "structure": {"cell_A": [[3.843, 3.843, 0.0], [-11.528, 11.528, 0.0], [0.0, 0.0, 57.6]], "symbols": "Ga P P Ga Ga P P Ga Ga P P Ga Ga P P Ga Ga P P Ga Ga P P Ga Ga P P Ga Ga P P Ga Ga P P Ga Ga P P Ga Ga P P Ga Ga P P Ga Ga P P Ga Ga P P Ga Ga P P Ga Ga P P Ga Ga P P Ga Ga P P Ga Ga P P Ga Ga P P Ga Ga P P Ga Se W Se Se W Se Se W Se Se W Se Se W Se Se W Se Se W Se Se W Se Se W Se Se W Se Se W Se Se W Se Se W Se Se W Se Se W Se Se W Se Se W Se Se W Se Se W Se Se W Se Se W Se Se W Se Se W Se Se W Se Se W Se Se W Se Se W Se Se W Se Se W Se Se W Se Se W Se Se W Se Se W Se Se W Se Se W Se Se W Se Se W Se Se W Se Se W Se Se W Se", "substrate_atoms": 84, "positions_from_the_learned_potential_A": [[-1.92, 5.77, 7.12], [-1.92, 3.59, 7.25], [1.92, 4.1, 7.25], [-3.84, 3.84, 8.7], [0.0, 3.84, 8.7], [-0.0, 5.76, 10.09], [0.01, 1.92, 10.09], [-9.6, 13.45, 11.44], [-1.92, 1.92, 11.43], [-1.92, 3.84, 12.79], [1.92, 3.84, 12.79], [-0.0, 0.0, 14.15], [0.0, 3.84, 14.15], [0.0, 5.76, 15.51], [0.0, 1.92, 15.51], [-1.92, 5.76, 16.87], [-1.92, 1.92, 16.87], [-1.92, 3.84, 18.23], [1.92, 3.84, 18.23], [-11.53, 11.53, 19.6], [0.0, 3.83, 19.59], [0.01, 5.76, 20.93], [0.0, 1.92, 20.95], [1.92, 1.93, 22.34], [1.92, 5.76, 22.32], [-2.2, 3.85, 23.71], [2.14, 3.84, 23.77], [-0.04, 3.88, 24.14], [-5.76, 9.61, 7.12], [-5.76, 7.43, 7.25], [-1.92, 7.94, 7.25], [-7.68, 7.68, 8.7], [-3.84, 7.68, 8.7], [-3.84, 9.61, 10.09], [-3.84, 5.76, 10.09], [-1.92, 5.76, 11.44], [-5.76, 5.76, 11.43], [-5.76, 7.69, 12.79], [-1.92, 7.69, 12.79], [-3.84, 3.84, 14.15], [-3.84, 7.69, 14.15], [-3.84, 9.61, 15.51], [-3.84, 5.76, 15.51], [-5.76, 9.61, 16.87], [-5.76, 5.76, 16.87], [-5.76, 7.69, 18.23], [-1.92, 7.69, 18.23], [0.0, 7.68, 19.59], [-3.84, 7.69, 19.58], [-3.85, 9.6, 20.93], [-3.84, 5.78, 20.92], [-1.91, 5.77, 22.3], [-5.76, 5.77, 22.29], [-6.02, 7.67, 23.74], [-1.66, 7.7, 23.72], [-3.83, 7.69, 23.96], [1.92, 1.92, 7.12], [-9.6, 11.28, 7.25], [-5.76, 11.78, 7.25], [-11.52, 11.53, 8.7], [-7.68, 11.53, 8.7], [-7.69, 13.45, 10.09], [-7.68, 9.6, 10.09], [-5.76, 9.61, 11.44], [-9.61, 9.61, 11.43], [-9.61, 11.53, 12.79], [-5.76, 11.53, 12.79], [-7.69, 7.69, 14.15], [-7.69, 11.53, 14.15], [-7.69, 13.45, 15.51], [-7.69, 9.61, 15.51], [-9.61, 13.45, 16.87], [-5.76, 13.45, 16.87], [-9.61, 11.53, 18.23], [-5.76, 11.53, 18.23], [-7.69, 7.69, 19.59], [-7.68, 11.54, 19.59], [-7.68, 13.45, 20.95], [-7.7, 9.62, 20.93], [-5.78, 9.61, 22.31], [-9.6, 9.61, 22.33], [-9.83, 11.54, 23.76], [-5.49, 11.51, 23.72], [-7.65, 11.5, 24.19], [0.55, 0.65, 50.48], [-9.2, 11.66, 48.77], [0.55, 0.65, 47.07], [-9.19, 11.66, 43.73], [0.55, 0.66, 42.02], [-9.19, 11.66, 40.32], [0.55, 0.66, 37.05], [-9.19, 11.66, 35.35], [0.55, 0.66, 33.64], [-10.41, 10.44, 30.42], [3.18, 3.29, 28.72], [-10.42, 10.44, 27.02], [-1.76, 2.95, 50.48], [0.02, 2.43, 48.77], [-1.76, 2.95, 47.07], [0.03, 2.44, 43.73], [-1.75, 2.96, 42.02], [0.03, 2.44, 40.32], [-1.76, 2.96, 37.05], [0.03, 2.44, 35.35], [-1.76, 2.96, 33.64], [-1.18, 1.23, 30.42], [0.88, 5.6, 28.72], [-1.17, 1.23, 27.02], [1.32, 3.72, 50.48], [3.1, 3.2, 48.77], [1.32, 3.72, 47.07], [3.11, 3.21, 43.73], [1.32, 3.73, 42.02], [3.1, 3.21, 40.32], [1.32, 3.73, 37.05], [3.1, 3.21, 35.35], [1.32, 3.73, 33.64], [1.89, 1.99, 30.42], [0.11, 2.51, 28.73], [1.89, 1.99, 27.02], [-4.06, 5.26, 50.48], [-2.28, 4.74, 48.77], [-4.06, 5.26, 47.07], [-2.27, 4.74, 43.73], [-4.06, 5.27, 42.02], [-2.28, 4.74, 40.32], [-4.06, 5.27, 37.05], [-2.28, 4.75, 35.35], [-4.06, 5.27, 33.64], [-3.49, 3.53, 30.41], [-1.44, 7.9, 28.72], [-3.5, 3.53, 27.01], [-0.99, 6.03, 50.48], [0.79, 5.51, 48.77], [-0.99, 6.03, 47.07], [0.8, 5.51, 43.73], [-0.99, 6.04, 42.02], [0.8, 5.51, 40.32], [-0.99, 6.04, 37.05], [0.8, 5.52, 35.35], [-0.99, 6.04, 33.64], [-0.42, 4.3, 30.41], [-2.21, 4.82, 28.71], [-0.4, 4.3, 27.03], [-6.37, 7.57, 50.48], [-4.59, 7.04, 48.77], [-6.37, 7.57, 47.07], [-4.58, 7.05, 43.73], [-6.37, 7.57, 42.02], [-4.58, 7.05, 40.32], [-6.37, 7.58, 37.05], [-4.58, 7.05, 35.35], [-6.37, 7.57, 33.64], [-5.8, 5.83, 30.42], [-3.73, 10.21, 28.72], [-5.8, 5.84, 27.02], [-3.29, 8.33, 50.48], [-1.51, 7.81, 48.77], [-3.3, 8.33, 47.07], [-1.51, 7.82, 43.73], [-3.29, 8.34, 42.02], [-1.51, 7.82, 40.32], [-3.29, 8.34, 37.05], [-1.51, 7.82, 35.35], [-3.29, 8.34, 33.64], [-2.73, 6.6, 30.41], [-4.51, 7.13, 28.72], [-2.73, 6.6, 27.02], [-8.67, 9.87, 50.48], [-6.89, 9.35, 48.77], [-8.68, 9.87, 47.07], [-6.89, 9.36, 43.73], [-8.67, 9.88, 42.02], [-6.89, 9.36, 40.32], [-8.67, 9.88, 37.05], [-6.89, 9.36, 35.35], [-8.67, 9.88, 33.64], [-8.1, 8.14, 30.42], [-6.04, 12.51, 28.72], [-8.1, 8.14, 27.02], [-5.6, 10.64, 50.48], [-3.82, 10.12, 48.77], [-5.6, 10.64, 47.07], [-3.81, 10.12, 43.73], [-5.6, 10.65, 42.02], [-3.81, 10.12, 40.32], [-5.6, 10.65, 37.05], [-3.81, 10.13, 35.35], [-5.6, 10.65, 33.64], [-5.03, 8.91, 30.42], [-6.81, 9.43, 28.72], [-5.02, 8.92, 27.02], [-7.91, 12.94, 50.48], [-6.12, 12.42, 48.77], [-7.91, 12.95, 47.07], [-6.12, 12.43, 43.73], [-7.9, 12.95, 42.02], [-6.12, 12.43, 40.32], [-7.9, 12.95, 37.05], [-6.12, 12.43, 35.35], [-7.9, 12.95, 33.64], [-7.34, 11.21, 30.41], [-9.13, 11.74, 28.72], [-7.35, 11.22, 27.03]], "relaxed_positions_A": [[-1.92, 5.77, 7.12], [-1.92, 3.59, 7.25], [1.92, 4.1, 7.25], [-3.84, 3.84, 8.7], [0.0, 3.84, 8.7], [-0.0, 5.76, 10.09], [0.01, 1.92, 10.09], [-9.6, 13.45, 11.44], [-1.92, 1.92, 11.43], [-1.92, 3.84, 12.79], [1.92, 3.84, 12.79], [0.0, 0.0, 14.15], [0.0, 3.84, 14.15], [0.0, 5.76, 15.51], [0.0, 1.92, 15.51], [-1.92, 5.76, 16.87], [-1.92, 1.92, 16.87], [-1.92, 3.84, 18.23], [1.92, 3.84, 18.23], [-11.53, 11.53, 19.59], [-0.0, 3.84, 19.58], [0.0, 5.76, 20.93], [0.0, 1.92, 20.94], [1.93, 1.92, 22.32], [1.92, 5.76, 22.31], [-2.19, 3.85, 23.73], [2.16, 3.84, 23.76], [-0.02, 3.86, 24.07], [-5.76, 9.61, 7.12], [-5.76, 7.43, 7.25], [-1.92, 7.94, 7.25], [-7.68, 7.68, 8.7], [-3.84, 7.68, 8.7], [-3.84, 9.61, 10.09], [-3.84, 5.76, 10.09], [-1.92, 5.76, 11.44], [-5.76, 5.76, 11.43], [-5.76, 7.69, 12.79], [-1.92, 7.69, 12.79], [-3.84, 3.84, 14.15], [-3.84, 7.69, 14.15], [-3.84, 9.61, 15.51], [-3.84, 5.76, 15.51], [-5.76, 9.61, 16.87], [-5.76, 5.76, 16.87], [-5.76, 7.69, 18.23], [-1.92, 7.69, 18.23], [0.0, 7.69, 19.58], [-3.84, 7.69, 19.58], [-3.84, 9.61, 20.94], [-3.84, 5.77, 20.93], [-1.91, 5.77, 22.3], [-5.76, 5.77, 22.3], [-6.01, 7.68, 23.75], [-1.65, 7.7, 23.74], [-3.83, 7.69, 23.99], [1.92, 1.92, 7.12], [-9.6, 11.28, 7.25], [-5.76, 11.78, 7.25], [-11.52, 11.53, 8.7], [-7.68, 11.53, 8.7], [-7.69, 13.45, 10.09], [-7.68, 9.6, 10.09], [-5.76, 9.61, 11.44], [-9.61, 9.61, 11.43], [-9.61, 11.53, 12.79], [-5.76, 11.53, 12.79], [-7.69, 7.69, 14.15], [-7.69, 11.53, 14.15], [-7.69, 13.45, 15.51], [-7.69, 9.61, 15.51], [-9.61, 13.45, 16.87], [-5.76, 13.45, 16.87], [-9.61, 11.53, 18.23], [-5.76, 11.53, 18.23], [-7.69, 7.69, 19.59], [-7.68, 11.53, 19.59], [-7.68, 13.45, 20.94], [-7.69, 9.61, 20.94], [-5.77, 9.61, 22.31], [-9.6, 9.62, 22.32], [-9.84, 11.54, 23.76], [-5.5, 11.53, 23.73], [-7.67, 11.53, 24.11], [0.54, 0.64, 50.7], [-9.2, 11.65, 49.0], [0.54, 0.65, 47.3], [-9.19, 11.66, 43.95], [0.55, 0.65, 42.25], [-9.2, 11.66, 40.55], [0.55, 0.65, 37.28], [-9.2, 11.66, 35.58], [0.55, 0.65, 33.87], [-10.42, 10.44, 30.49], [3.17, 3.28, 28.79], [-10.43, 10.43, 27.08], [-1.76, 2.95, 50.7], [0.02, 2.43, 49.0], [-1.76, 2.95, 47.3], [0.03, 2.43, 43.95], [-1.76, 2.96, 42.25], [0.03, 2.43, 40.55], [-1.76, 2.96, 37.28], [0.03, 2.44, 35.58], [-1.76, 2.96, 33.87], [-1.19, 1.22, 30.49], [0.87, 5.59, 28.79], [-1.19, 1.22, 27.09], [1.31, 3.72, 50.7], [3.1, 3.2, 49.0], [1.31, 3.72, 47.3], [3.1, 3.2, 43.95], [1.32, 3.73, 42.25], [3.1, 3.2, 40.55], [1.32, 3.73, 37.28], [3.1, 3.21, 35.58], [1.32, 3.73, 33.87], [1.88, 1.99, 30.49], [0.1, 2.51, 28.79], [1.88, 1.99, 27.08], [-4.07, 5.26, 50.7], [-2.28, 4.73, 49.0], [-4.07, 5.26, 47.3], [-2.28, 4.74, 43.95], [-4.06, 5.26, 42.25], [-2.28, 4.74, 40.55], [-4.06, 5.27, 37.28], [-2.28, 4.74, 35.58], [-4.06, 5.26, 33.87], [-3.5, 3.53, 30.49], [-1.44, 7.89, 28.78], [-3.51, 3.52, 27.08], [-0.99, 6.02, 50.7], [0.79, 5.5, 49.0], [-0.99, 6.03, 47.3], [0.8, 5.51, 43.95], [-0.99, 6.03, 42.25], [0.8, 5.51, 40.55], [-0.99, 6.03, 37.28], [0.79, 5.51, 35.58], [-0.99, 6.03, 33.87], [-0.43, 4.3, 30.48], [-2.22, 4.81, 28.78], [-0.42, 4.3, 27.1], [-6.37, 7.56, 50.7], [-4.59, 7.04, 49.0], [-6.37, 7.56, 47.3], [-4.58, 7.05, 43.95], [-6.37, 7.57, 42.25], [-4.58, 7.05, 40.55], [-6.37, 7.57, 37.28], [-4.59, 7.05, 35.58], [-6.37, 7.57, 33.87], [-5.81, 5.83, 30.49], [-3.74, 10.2, 28.79], [-5.81, 5.83, 27.08], [-3.3, 8.33, 50.7], [-1.52, 7.81, 49.0], [-3.3, 8.33, 47.3], [-1.51, 7.81, 43.95], [-3.29, 8.34, 42.25], [-1.51, 7.81, 40.55], [-3.3, 8.34, 37.28], [-1.51, 7.82, 35.58], [-3.3, 8.34, 33.87], [-2.73, 6.59, 30.48], [-4.52, 7.12, 28.79], [-2.74, 6.59, 27.08], [-8.68, 9.87, 50.7], [-6.9, 9.35, 49.0], [-8.68, 9.87, 47.3], [-6.89, 9.35, 43.95], [-8.67, 9.87, 42.25], [-6.89, 9.35, 40.55], [-8.68, 9.88, 37.28], [-6.89, 9.35, 35.58], [-8.68, 9.88, 33.87], [-8.11, 8.14, 30.49], [-6.05, 12.5, 28.78], [-8.11, 8.13, 27.08], [-5.6, 10.64, 50.7], [-3.82, 10.11, 49.0], [-5.6, 10.64, 47.3], [-3.81, 10.12, 43.95], [-5.6, 10.64, 42.25], [-3.82, 10.12, 40.55], [-5.6, 10.65, 37.28], [-3.82, 10.12, 35.58], [-5.6, 10.64, 33.87], [-5.04, 8.9, 30.49], [-6.82, 9.42, 28.79], [-5.03, 8.91, 27.09], [-7.91, 12.94, 50.7], [-6.13, 12.42, 49.0], [-7.91, 12.94, 47.3], [-6.12, 12.43, 43.95], [-7.91, 12.95, 42.25], [-6.12, 12.43, 40.55], [-7.91, 12.95, 37.28], [-6.12, 12.43, 35.58], [-7.91, 12.95, 33.87], [-7.35, 11.21, 30.48], [-9.14, 11.73, 28.78], [-7.35, 11.21, 27.1]], "largest_force_eV_per_A": 0.037}, "notes_on_the_results": {"warnings": ["GaP's bare levels, and so the dipole, are those of its partly filled plane, and may be far from a real surface's. So may the line-up, where the crystals hardly bond.", "The joined cell has rearranged, moving an atom of Se in WSe₂ by 1.7 Å, and another search could end elsewhere.", "Alone, the slab of WSe₂ has rearranged, moving an atom of Se by 1.7 Å, much as in the joined cell. Its bare levels are that slab's, and the work is measured against it."]}, "run_times": ["structure search with the learned potential PET-MAD and D3 (204 atoms): 492 s on 16 vCPUs (AMD EPYC).", "r²SCAN+rVV10 potentials and edges of a bulk crystal in our DFT code, 2 runs (2 to 6 atoms): 3 to 6 s each on 16 vCPUs (AMD EPYC).", "HSE06 band edges of a bulk crystal in our DFT code, 2 runs (2 to 6 atoms): 8 to 15 s each on 16 vCPUs (AMD EPYC, Intel Xeon).", "r²SCAN+rVV10 relaxation of a slab in our DFT code, 5 runs (84 to 204 atoms): 73 to 1,405 s each on 16 vCPUs (AMD EPYC, Intel Xeon).", "r²SCAN+rVV10 single point of a slab in our DFT code, 5 runs (84 to 204 atoms): 42 to 522 s each on 16 vCPUs (AMD EPYC, Intel Xeon)."]}